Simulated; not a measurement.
{"formula": "CoAt2", "space_group": "I-42d", "property": "band gap", "method": {"name": "HSE06, without phonons or spin–orbit coupling, but for the values that name the coupling", "program": "dft", "known_error": "In our tests on 44 magnetic insulators of 3d metals, HSE06 missed the measured gap, mostly an edge of absorption, by 0.7 eV on average, and was usually too wide."}, "notes": ["HSE06's band edges were sought on its k-mesh, at points where the ground state's bands lie at or near their edges, and where its own levels pointed to a narrower gap. So a place that symmetry doesn't fix is usually taken from those bands, and is only rough.", "Excitations within a partly filled d shell can absorb light far below this gap.", "That is with the moments along c, and is only an estimate, since a magnet's band edges may be other states in the two methods.", "Coordinates of k are in the reciprocal axes of the conventional cell.", "The remaining notes are on the crystal's structure and ground state.", "Nearly all the compounds of At from which the hull is built are copies of like elements' compounds, so a missing competing phase is likelier than usual.", "Spin–orbit coupling, left out unless a result names it, is strong in At. In our r²SCAN tests it raised four astatides' formation energies by 0.2 eV per At atom, lowered KAtF₄'s by as much, and narrowed the astatides' gaps by up to 0.9 eV.", "r²SCAN+rVV10 can choose the wrong magnetic order, or give one to a crystal that really has none."], "values": {"band_gap_eV": 2.77, "gap_type": "indirect", "valence_top_at": "zone-boundary point k = (0.5, 0.5, 0)", "conduction_bottom_at": "near k = (0.2, 0.2, 1)", "least_direct_gap_eV": 2.91, "least_direct_gap_at": "zone-boundary point k = (0.5, 0, 0.5)", "band_gap_with_spin_orbit_eV": 2.35}, "structure": {"cell": {"a": 6.259, "c": 11.59}, "sites": [["Co", "4a", 0, 0, 0], ["At", "8d", 0.2554, 0.25, 0.125]], "relaxed_in": "r²SCAN+rVV10", "starting_structure": "a guess, made by putting other elements into another crystal's structure, with its cell estimated from like compounds, by learned potentials and a fit to DFT's volumes"}, "ground_state": {"method": "r²SCAN+rVV10", "program": "dft", "energy_above_hull_meV_per_atom": 0, "band_gap_eV": 1.36, "band_gap_with_spin_orbit_eV": 0.95, "magnetic_order": "antiferromagnetic"}, "notes_on_the_results": {"notes": ["The gap with spin–orbit coupling is HSE06's, less the 0.42 eV that the coupling takes from the gap in r²SCAN+rVV10 on this structure."]}, "run_times": {"this_property": ["HSE06 single point with band energies (6 atoms, 32 k-points, bands at 4 k-points, spin-polarised): 77 s on 16 vCPUs (Intel Xeon)."]}}